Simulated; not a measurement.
{"property": "segregation of a dopant, solute or vacancy to a planar fault", "host": "Ge", "host_structure": "diamond-cubic", "fault": "intrinsic stacking fault on (1 1 1)", "guest": "Al on a site of Ge, neutral, with its carrier, as in a heavily doped crystal", "series": ["Guests on sites of Ge at the intrinsic stacking fault on (1 1 1) in diamond-cubic Ge"], "definition": "A segregation energy is that of the cell with the guest at a site, less that with it at the reference, 12.7 Å from the fault's middle. A negative one means that the fault binds the guest. The record is for this charge alone, which needn't be the stable one. The dopant's carrier stays in the cell, at 2.3×10²⁰ per cm³, so a shallow one stands for a heavily doped crystal, and not for a lone neutral dopant.", "method": "r²SCAN in VASP 6.6.1, with plane waves and PAW, in a fixed periodic cell of 192 sites, in which the faults lie 26 Å apart and the guest 13.9 Å from its images. The learned potential PET-MAD, which knows no charge, relaxed 20 starts, with the guest or its neighbours pushed off each site. r²SCAN relaxed every atom, from each ideal site, shaken and without symmetry. It took the PAW files Ge and Al, and our own optimiser moved the atoms. Any Bader charges are critic2's, on VASP's grid, and any moments are within the PAW spheres. The plane waves had a cutoff of 350 eV, with Gaussian smearing of 0.05 eV, and energies are taken to zero width. It was relaxed on 3×3×1 k-points, and its energy is on 5×5×2. Each final structure was run with and without spin, on the coarser mesh, unless it had closed shells and a gap of over 0.4 eV, and the lower state kept. HSE06 and PBEsol repeated the main sites as single points on r²SCAN's structures, at 350 and 350 eV. The structures were scaled by 1.004 for PBEsol, which brings the pure host to that functional's own volume. HSE06 began from r²SCAN's spin, at the one k-point (¼, ¼, ¼) and with a coarser grid for the orbitals, and its energies add r²SCAN's change from those to its own mesh and grid. There is no spin–orbit coupling, and no vibration or temperature. Neighbours are listed out to 3.00 Å, or to 1.22 times the nearest one's distance if that is more. The clean fault's and the perfect crystal's values are from smaller cells, with their own meshes and cutoffs.", "known_errors": "No segregation energy has been checked against a measurement. Wider or longer cells moved ten guests' energies by 0.003 eV (3%) on average, and at most by 0.019. A search with about three times the starts, and harder shakes, changed one of 32 cases drawn at random by over 0.01 eV: an interstitial H, by 0.08. None of those guests had a lone pair. Any checks and tests that are quoted were made in another program, our DFT code, on like cells. On 33 cases in semiconductors, the two programs' segregation energies differed on average by 0.005 eV (2%) in r²SCAN and 0.004 (2%) in HSE06, and at most by 0.04 of 1.5 eV.", "doubts": ["Some of these results are doubtful; see the notes after them."], "segregation_energy_on_the_site_nearest_the_fault's_middle_eV": {"r2SCAN": -0.052, "HSE06": -0.058, "PBEsol": -0.046}, "agreement": "The methods agree on the sign. They span 0.012, or 23% of their mean size.", "sites": [{"height_ang": -0.41, "segregation_energy_eV": {"r2SCAN": -0.052, "HSE06": -0.058, "PBEsol": -0.046}, "r2SCAN": {"without_the_guest": {"stacking": "hexagonal", "neighbours_ang": "3 Ge at 2.462, 1 Ge at 2.476"}, "neighbours_ang": "4 Ge at 2.462", "move_off_the_site_ang": 0.01, "bader_charge_e": 1.8, "segregation_on_the_coarser_mesh_eV": -0.025}}, {"height_ang": -2.89, "segregation_energy_eV": {"r2SCAN": -0.043, "HSE06": -0.048, "PBEsol": -0.038}, "r2SCAN": {"without_the_guest": {"stacking": "hexagonal", "neighbours_ang": "3 Ge at 2.460, 1 Ge at 2.476"}, "neighbours_ang": "3 Ge at 2.457, 1 Ge at 2.463", "move_off_the_site_ang": 0.01, "bader_charge_e": 1.8, "segregation_on_the_coarser_mesh_eV": -0.023}}, {"height_ang": -3.71, "segregation_energy_eV": {"r2SCAN": -0.031}, "r2SCAN": {"without_the_guest": {"stacking": "cubic", "neighbours_ang": "4 Ge at 2.460"}, "neighbours_ang": "1 Ge at 2.449, 3 Ge at 2.457", "move_off_the_site_ang": 0.0, "bader_charge_e": 1.8, "segregation_on_the_coarser_mesh_eV": -0.011}}, {"height_ang": -10.27, "segregation_energy_eV": {"r2SCAN": -0.004}, "r2SCAN": {"without_the_guest": {"stacking": "cubic", "neighbours_ang": "4 Ge at 2.459"}, "neighbours_ang": "4 Ge at 2.453", "move_off_the_site_ang": 0.0, "bader_charge_e": 1.8, "segregation_on_the_coarser_mesh_eV": -0.004}}, {"height_ang": -12.73, "role": "the reference", "stands_at_eV": 0.0, "r2SCAN": {"without_the_guest": {"stacking": "cubic", "neighbours_ang": "4 Ge at 2.459"}, "neighbours_ang": "4 Ge at 2.453", "move_off_the_site_ang": 0.0, "bader_charge_e": 1.8}}], "relaxation_volume_at_the_reference_from_the_cell's_pressure_r2SCAN_ang3": 2.1, "clean_fault_r2SCAN": {"energy_mJ_per_m2": 77.3, "expansion_along_the_normal_ang": 0.038, "volume_for_each_site_ang3": 22.94}, "perfect_crystal_r2SCAN": {"space_group": "Fd-3m (227)", "unstrained_cell_to_which_the_indices_refer": {"a_ang": 5.68, "b_ang": 5.68, "c_ang": 5.68, "alpha": 90.0, "beta": 90.0, "gamma": 90.0}, "bulk_modulus_at_fixed_shape_and_sites_GPa": 73, "unstrained_gap_on_its_own_denser_mesh_eV": 0.37}, "structures_r2SCAN": {"about": "The atoms are those nearest the guest, in Å from it, with z along the fault's normal.", "cell_ang": [[12.049, -6.957, 0.0], [0.0, 13.913, 0.0], [0.0, 0.0, 26.272]], "at_a_height_of_-0.41_ang": ["Al 0.000 0.000 0.000", "Ge 2.005 1.158 0.834", "Ge 0.000 -2.315 0.834", "Ge -2.005 1.158 0.834", "Ge -0.001 0.000 -2.464", "Ge 2.027 3.470 0.016", "Ge 4.018 0.021 0.016", "Ge 1.990 -3.491 0.016", "Ge -1.991 -3.491 0.016", "Ge -4.019 0.021 0.016", "Ge -2.028 3.469 0.016", "Ge 1.993 1.150 -3.312", "Ge 0.000 -2.302 -3.312", "Ge -1.994 1.151 -3.312", "Ge -2.022 1.168 3.296", "Ge 2.022 1.168 3.296", "Ge 0.000 -2.335 3.296", "Ge 0.000 0.000 4.110"], "at_the_reference": ["Al 0.000 0.000 0.000", "Ge 0.000 0.000 2.450", "Ge -2.002 1.156 -0.821", "Ge 2.003 1.157 -0.820", "Ge 0.000 -2.313 -0.820", "Ge -1.994 -1.151 3.290", "Ge 1.994 -1.151 3.290", "Ge 0.000 2.303 3.290", "Ge 2.025 3.470 -0.015", "Ge 4.017 0.019 -0.015", "Ge -1.992 -3.488 -0.015", "Ge 1.992 -3.488 -0.015", "Ge -4.017 0.019 -0.015", "Ge -2.026 1.169 -3.268", "Ge -2.025 3.470 -0.015", "Ge 2.026 1.169 -3.268", "Ge 0.000 -2.339 -3.268"]}, "notes_on_the_results": {"doubts": ["In HSE06 a structure had a closed gap at its one k-point."]}, "run_times": ["r²SCAN relaxation of the perfect crystal, in VASP (2 atoms): 169 s on 16 vCPUs (AMD EPYC).", "r²SCAN relaxation of a fault, with single points of it and of the perfect crystal, in VASP (16 atoms): 243 s on 32 vCPUs (AMD EPYC).", "a search of a guest's sites and forms on the learned potential PET-MAD (192 atoms): 72 s on 16 vCPUs (AMD EPYC).", "r²SCAN runs of the wide cell without a guest, in VASP, 2 runs (192 atoms): 2,074 to 3,883 s each on 32 vCPUs (AMD EPYC).", "r²SCAN relaxation and single point of a guest at one site, in VASP, 5 runs (192 atoms): 5,314 to 9,137 s each on 32 vCPUs (AMD EPYC, Intel Xeon).", "HSE06 single points on r²SCAN's structures, in VASP, 3 runs (192 atoms): 2,154 to 2,764 s each on 32 vCPUs (AMD EPYC).", "PBEsol search for the perfect crystal's volume, in VASP (2 atoms): 15 s on 16 vCPUs (AMD EPYC).", "PBEsol single points on r²SCAN's structures, in VASP, 3 runs (192 atoms): 3,036 to 5,740 s each on 32 vCPUs (AMD EPYC, Intel Xeon)."]}